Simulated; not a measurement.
{"material": "I-42d MgGeP₂(001) on P-1 Nb₂Se₉(001)", "family": "junctions of semiconductors and insulators", "design": {"substrate": "Nb2Se9", "film": "MgGeP2", "fit": 1}, "method": "One abrupt interface between two stoichiometric slabs in vacuum, at 0 K, with the film strained to the substrate. Indices are on the axes of each space group's standard setting. Each crystal was relaxed beforehand in r²SCAN+rVV10 in VASP. The learned potential PET-MAD ranked its faces and endings, and with D3 chose the arrangement, and but for magnetic metals and some other magnets set the film's thinning and inner displacements and each slab's far face, which DFT holds as they are. r²SCAN+rVV10 in our DFT code (PAW, 480 eV, dipole correction) relaxed up to 6 Å on each side of the interface, and the same atoms of each slab alone, for up to three pairs of endings. The values are those of the pair with the highest work of separation less the cost of its two cuts, which is the potential's less what the bare slabs gain in DFT. Band edges are those of the unstrained bulk crystals in HSE06, plus any spin–orbit shift from r²SCAN in VASP, lined up by the atoms' potentials in each slab's middle, and followed to the interface along any field there.", "check_against_measurements": {"summary": "The valence offsets were compared with published measurements on 103 pairs, whatever face was measured, and the conduction offsets on 40, many of them derived from measured gaps. They were 0.91 and 0.93 eV off (root mean square). Half of the valence offsets were within 0.38 eV, but 19 missed by over 1 eV, and the worst by 3.9 eV. Sorted afterwards, those with a face that is said to be made neutral by a partly filled plane, or with a warning of a field, did no better than predicting no change, and those with a gap of over 6 eV were about 1.2 eV off. The work and the dipole are unchecked. About a fifth of the library was added after this comparison: most of its magnets, ordered alloys and semimetals, every crystal of over 24 atoms, and those with Pr, Nd or a noble gas.", "properties": {"valence offset": {"bar": "missed, with a mean error in a change of 0.92 eV, against a bar of 0.35 and 1.76 for predicting no change", "least_change_taken_as_resolved": "0.95 eV"}, "conduction offset": {"bar": "missed, with a mean error in a change of 0.70 eV, against a bar of 0.35 and 1.42 for predicting no change", "least_change_taken_as_resolved": "0.95 eV"}}}, "known_limit": "Our DFT code often warns that a k-mesh, which is shifted off Γ, lacks the crystal's symmetry. For 107 bulk crystals with that warning, the HSE06 gaps were within 0.1 eV of VASP's. Its effect on the slabs is untested.", "warnings": ["Nothing tests how far the two crystals would react in time, or whether this interface could be grown. Other faces, endings or oxygen contents can give very different values."], "caution": "Some of these results are doubtful; see the notes after them.", "substrate": {"formula": "Nb2Se9", "space_group": "P-1", "lattice_lengths_A": [8.204, 8.385, 8.469], "face": "(001)", "cells_in_the_ending": 1, "outer_planes_before_relaxing": "Se₂, NbSe₂ at 2.3 Å (the cut goes through a plane of Se₄, and leaves it partly filled, with Se₂)", "on_the_relaxed_bare_face": "each element's outermost atom lies at a depth of 0.0 Å for Se and 2.0 Å for Nb", "hse06_gap_eV": 1.49, "r2scan_rvv10_gap_without_spin_orbit_coupling_eV": 0.92, "spin_orbit_coupling_included": true, "bare_ionisation_energy_eV": 6.03, "bare_electron_affinity_eV": 4.54}, "film": {"formula": "MgGeP2", "space_group": "I-42d", "lattice_lengths_A": [5.746, 5.746, 10.588], "face": "(001)", "cells_in_the_ending": 1, "outer_planes_before_relaxing": "P, MgGe at 1.3 Å, P₂ at 2.6 Å (the cut goes through a plane of P₂, and leaves it partly filled, with P)", "on_the_relaxed_bare_face": "each element's outermost atom lies at a depth of 0.0 Å for P, 0.7 Å for Mg and 1.4 Å for Ge", "note": "The lattice lengths are the unstrained crystal's, and the bare levels the strained film's.", "hse06_gap_eV": 2.09, "r2scan_rvv10_gap_without_spin_orbit_coupling_eV": 1.67, "spin_orbit_coupling_included": true, "bare_ionisation_energy_eV": 5.73, "bare_electron_affinity_eV": 3.64}, "fit": "2 cells of MgGeP₂(001) on 1 of Nb₂Se₉(001), with [110] along [100], in 68.7 Å² and 122 atoms; the film is strained by +4.3% and −0.2% in the plane and −2.8% along its normal", "values": {"valence_offset_eV": -0.02, "conduction_offset_eV": 0.58, "work_of_separation_J_per_m2": 1.13, "shortest_distance_across_A": 2.22, "interface_dipole_eV": -0.32, "alignment": "between types I and II, as the two valence edges are nearly level"}, "standard_errors": {}, "definitions": {"valence_offset_eV": "The film's valence edge less the substrate's.", "conduction_offset_eV": "The film's conduction edge less the substrate's.", "work_of_separation_J_per_m2": "The energy to part the interface into two relaxed slabs, with the film still strained.", "shortest_distance_across_A": "The shortest distance between an atom of the substrate and one of the film.", "interface_dipole_eV": "How far joining raises the film's levels against the substrate's, from where a common vacuum level puts them."}, "search": ["the learned potential PET-MAD, with D3's dispersion, relaxed 32 placings, and has a work of separation of 1.17 J/m² for this one", "Nb₂Se₉ ends, before relaxing and in one cell of its face, in Se₂, NbSe₂ at 2.3 Å (the cut goes through a plane of Se₄, and leaves it partly filled, with Se₂)", "MgGeP₂ ends, before relaxing and in one cell of its face, in P, MgGe at 1.3 Å, P₂ at 2.6 Å (the cut goes through a plane of P₂, and leaves it partly filled, with P)"], "other_endings": [], "bonding": "shortest distance across 2.22 Å (P–Se, the film's atom first); contacts within 1.17 times their covalent radii and 0.7 Å of both atoms' shortest: P–Se 2.9 per nm² at 2.22–2.28 Å, Ge–Se 1.5 per nm² at 2.43 Å, Mg–Se 5.8 per nm² at 2.60–2.86 Å", "structure": {"cell_A": [[8.204, 0.0, 0.0], [-0.328, 8.379, 0.0], [0.0, 0.0, 60.48]], "symbols": "Se Se Se Se Nb Se Se Se Nb Se Se Se Se Nb Se Se Se Se Se Nb Se Se Se Se Nb Se Se Se Se Se Nb Se Se Se Se Nb Se Se Se Se Se Nb Se Se Se Se Nb Se Se Se Se Se Nb Se Se Se Se Nb Se Se Se Nb Se Se Se Se P Mg Ge P P Mg Ge P P Mg Ge P P Mg Ge P P Mg Ge P P Mg Ge P P Mg Ge P P Mg Ge P P Mg Ge P P Mg Ge P P Mg Ge P P Mg Ge P P Mg Ge P P Mg Ge P", "substrate_atoms": 66, "positions_from_the_learned_potential_A": [[4.67, 4.09, 7.62], [6.63, 2.85, 7.67], [1.27, 1.84, 9.7], [4.17, 0.46, 9.55], [5.07, 2.66, 9.67], [2.61, 3.65, 10.38], [7.26, 2.11, 10.94], [1.62, 7.34, 11.87], [2.87, 1.46, 11.86], [5.16, 2.91, 12.21], [0.77, 2.37, 13.14], [3.61, 7.69, 13.01], [7.1, 7.56, 13.79], [1.73, 0.14, 14.21], [2.81, 2.48, 14.33], [6.26, 0.4, 15.43], [1.56, 6.19, 15.63], [5.1, 5.22, 15.66], [7.13, 4.11, 15.75], [7.18, 6.67, 16.39], [0.46, 0.72, 16.51], [2.6, 8.11, 16.53], [2.4, 3.19, 17.93], [4.87, 2.21, 17.95], [6.03, 4.63, 18.07], [6.08, 7.2, 18.72], [-0.09, 6.08, 18.81], [3.45, 5.12, 18.83], [7.28, 2.52, 19.03], [2.61, 0.33, 20.19], [3.59, 2.77, 20.25], [6.09, 3.76, 20.67], [1.4, 3.68, 21.39], [4.57, 0.6, 21.41], [8.08, 0.53, 22.13], [2.38, 1.51, 22.55], [3.36, 3.96, 22.6], [6.89, 1.77, 23.77], [2.19, 7.55, 23.96], [5.73, 6.58, 23.99], [7.77, 5.47, 24.08], [7.82, 8.04, 24.72], [1.1, 2.08, 24.85], [3.57, 1.1, 24.87], [3.04, 4.55, 26.26], [5.51, 3.57, 26.28], [6.66, 5.99, 26.41], [7.04, 0.18, 27.05], [0.54, 7.45, 27.14], [4.09, 6.48, 27.17], [7.92, 3.88, 27.36], [3.07, 1.78, 28.33], [4.23, 4.12, 28.59], [6.73, 5.05, 29.02], [2.1, 4.82, 29.98], [5.16, 1.82, 29.32], [0.49, 1.65, 30.74], [3.2, 2.54, 30.87], [4.15, 4.99, 31.1], [6.77, 3.94, 32.75], [3.47, 0.02, 31.45], [1.45, 0.75, 32.72], [2.31, 2.9, 33.54], [5.4, 1.96, 32.38], [7.73, 0.55, 34.57], [1.13, 6.56, 33.42], [1.44, 1.58, 52.86], [7.71, 2.3, 51.48], [6.62, 6.39, 51.21], [7.38, 4.46, 50.15], [7.25, 0.08, 50.16], [5.18, 4.29, 48.83], [1.08, 4.37, 48.79], [5.39, 2.11, 47.51], [1.02, 2.37, 47.57], [7.15, 6.43, 46.24], [7.31, 2.24, 46.23], [7.51, 0.28, 44.97], [7.11, 4.21, 44.97], [1.08, 4.34, 43.64], [5.18, 4.34, 43.67], [1.3, 2.1, 42.39], [5.12, 2.39, 42.4], [7.31, 2.24, 41.09], [7.15, 6.43, 41.09], [7.3, 4.45, 39.82], [7.31, 0.04, 39.84], [5.14, 4.25, 38.41], [1.06, 4.29, 38.58], [5.34, 2.0, 37.12], [1.2, 2.5, 37.12], [7.42, 6.47, 35.52], [7.37, 2.47, 36.04], [6.27, 4.24, 34.92], [5.38, 5.77, 52.86], [3.45, 6.49, 51.48], [2.68, 2.2, 51.21], [3.45, 0.27, 50.15], [2.99, 4.27, 50.16], [1.24, 0.1, 48.83], [5.35, 0.18, 48.79], [1.12, 6.3, 47.51], [4.96, 6.56, 47.57], [3.21, 2.24, 46.24], [3.05, 6.43, 46.23], [3.25, 4.47, 44.97], [3.18, 0.02, 44.97], [5.34, 0.15, 43.64], [1.24, 0.15, 43.67], [5.24, 6.29, 42.39], [0.86, 6.58, 42.4], [3.05, 6.43, 41.09], [3.21, 2.24, 41.09], [3.4, 0.28, 39.82], [3.02, 4.22, 39.84], [1.23, 0.28, 38.43], [5.37, 0.15, 38.56], [1.06, 6.29, 37.35], [5.14, 6.58, 37.27], [4.26, 1.67, 34.77], [3.06, 6.6, 36.35], [3.15, 7.26, 34.24]], "relaxed_positions_A": [[4.67, 4.09, 7.62], [6.63, 2.85, 7.67], [1.27, 1.84, 9.7], [4.17, 0.46, 9.55], [5.07, 2.66, 9.67], [2.61, 3.65, 10.38], [7.26, 2.11, 10.94], [1.62, 7.34, 11.87], [2.87, 1.46, 11.86], [5.16, 2.91, 12.21], [0.77, 2.37, 13.14], [3.61, 7.69, 13.01], [7.1, 7.56, 13.79], [1.73, 0.14, 14.21], [2.81, 2.48, 14.33], [6.26, 0.4, 15.43], [1.56, 6.19, 15.63], [5.1, 5.22, 15.66], [7.13, 4.11, 15.75], [7.18, 6.67, 16.39], [0.46, 0.72, 16.51], [2.6, 8.11, 16.53], [2.4, 3.19, 17.93], [4.87, 2.21, 17.95], [6.03, 4.63, 18.07], [6.08, 7.2, 18.72], [-0.09, 6.08, 18.81], [3.45, 5.12, 18.83], [7.28, 2.52, 19.03], [2.61, 0.33, 20.19], [3.59, 2.77, 20.25], [6.09, 3.76, 20.67], [1.4, 3.68, 21.39], [4.57, 0.6, 21.41], [8.08, 0.53, 22.13], [2.38, 1.51, 22.55], [3.36, 3.96, 22.6], [6.89, 1.77, 23.77], [2.19, 7.55, 23.96], [5.73, 6.58, 23.99], [7.77, 5.47, 24.08], [7.82, 8.04, 24.72], [1.1, 2.08, 24.85], [3.57, 1.1, 24.87], [3.04, 4.55, 26.26], [5.51, 3.57, 26.28], [6.66, 5.99, 26.41], [7.04, 0.18, 27.05], [0.54, 7.45, 27.14], [4.09, 6.48, 27.17], [7.92, 3.88, 27.36], [3.09, 1.76, 28.35], [4.22, 4.11, 28.57], [6.73, 5.08, 29.02], [2.09, 4.81, 29.97], [5.19, 1.85, 29.37], [0.49, 1.66, 30.7], [3.15, 2.51, 30.9], [4.14, 4.95, 31.1], [6.73, 3.87, 32.79], [3.42, -0.0, 31.4], [1.41, 0.74, 32.69], [2.27, 2.91, 33.51], [5.4, 1.86, 32.42], [7.79, 0.56, 34.59], [1.12, 6.54, 33.4], [1.44, 1.58, 52.88], [7.72, 2.3, 51.5], [6.62, 6.39, 51.23], [7.39, 4.47, 50.16], [7.26, 0.08, 50.18], [5.18, 4.3, 48.85], [1.09, 4.38, 48.81], [5.39, 2.12, 47.53], [1.02, 2.38, 47.59], [7.15, 6.44, 46.26], [7.31, 2.25, 46.25], [7.51, 0.29, 44.99], [7.12, 4.21, 44.99], [1.08, 4.35, 43.66], [5.18, 4.35, 43.69], [1.3, 2.1, 42.41], [5.12, 2.4, 42.42], [7.31, 2.25, 41.11], [7.15, 6.44, 41.11], [7.29, 4.46, 39.82], [7.32, 0.05, 39.85], [5.13, 4.28, 38.39], [1.07, 4.29, 38.58], [5.33, 1.99, 37.13], [1.2, 2.52, 37.11], [7.43, 6.48, 35.53], [7.35, 2.44, 36.06], [6.27, 4.23, 34.94], [5.38, 5.77, 52.88], [3.45, 6.49, 51.5], [2.68, 2.2, 51.23], [3.45, 0.28, 50.16], [2.99, 4.27, 50.18], [1.24, 0.11, 48.85], [5.35, 0.19, 48.81], [1.12, 6.31, 47.53], [4.96, 6.57, 47.59], [3.21, 2.25, 46.26], [3.05, 6.44, 46.25], [3.25, 4.48, 44.99], [3.18, 0.02, 44.99], [5.35, 0.16, 43.66], [1.24, 0.16, 43.69], [5.24, 6.29, 42.41], [0.86, 6.59, 42.42], [3.05, 6.44, 41.11], [3.21, 2.25, 41.11], [3.4, 0.28, 39.84], [3.03, 4.23, 39.85], [1.24, 0.31, 38.45], [5.37, 0.15, 38.58], [1.06, 6.31, 37.37], [5.14, 6.61, 37.23], [4.17, 1.7, 34.81], [3.04, 6.64, 36.34], [3.14, 7.23, 34.21]], "largest_force_eV_per_A": 0.055}, "notes_on_the_results": {"warnings": ["Alone, the slab of Nb₂Se₉ has states deep in its gap, as a face that isn't fully reconstructed does. Its bare levels, the dipole and the work may therefore be far from a real surface's, and so may the line-up where the crystals hardly bond.", "The slab of MgGeP₂ carries a field, by which its levels are put 0.13 eV higher at the interface than in its middle. The values are less sure for that.", "MgGeP₂'s bare levels, and so the dipole, are those of its partly filled plane, and may be far from a real surface's. So may the line-up, where the crystals hardly bond.", "The joined cell has next to no gap in r²SCAN, so the offsets depend on how the states there are filled.", "The joined cell has rearranged, moving an atom of Se in Nb₂Se₉ by 3.1 Å and an atom of Mg in MgGeP₂ by 1.6 Å, and another search could end elsewhere.", "The crystals have begun to react or mix, and the values include that. These atoms have lost at least half of their shortest bonds to their own crystal, and are bonded to the other: 2 Se of Nb₂Se₉ (from Se to P), 1 Se of Nb₂Se₉ (from Se to Mg) and 1 Se of Nb₂Se₉ (from Se to Ge)."]}, "run_times": ["structure search with the learned potential PET-MAD and D3 (122 atoms): 249 s on 16 vCPUs (AMD EPYC).", "r²SCAN+rVV10 potentials and edges of a bulk crystal in our DFT code, 2 runs (8 to 22 atoms): 5 to 24 s each on 16 vCPUs (AMD EPYC).", "HSE06 band edges of a bulk crystal in our DFT code (22 atoms): 25 s on 60 vCPUs (AMD EPYC).", "HSE06 band edges of a bulk crystal in our DFT code (8 atoms): 10 s on 16 vCPUs (AMD EPYC).", "r²SCAN+rVV10 relaxation of a slab in our DFT code, 3 runs (56 to 122 atoms): 48 to 437 s each on 16 vCPUs (Intel Xeon).", "r²SCAN+rVV10 single point of a slab in our DFT code, 3 runs (56 to 122 atoms): 49 to 484 s each on 16 vCPUs (Intel Xeon)."]}